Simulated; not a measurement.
{"material": "I-42d ZnSiAs₂(110) on F-43m InSb(110)", "family": "junctions of semiconductors and insulators", "design": {"substrate": "InSb", "film": "ZnSiAs2", "fit": 1}, "method": "One abrupt interface between two stoichiometric slabs in vacuum, at 0 K, with the film strained to the substrate. Indices are on the axes of each space group's standard setting. Each crystal was relaxed beforehand in r²SCAN+rVV10 in VASP. The learned potential PET-MAD ranked its faces and endings, and with D3 chose the arrangement, and but for magnetic metals and some other magnets set the film's thinning and inner displacements and each slab's far face, which DFT holds as they are. r²SCAN+rVV10 in our DFT code (PAW, 480 eV, dipole correction) relaxed up to 6 Å on each side of the interface, and the same atoms of each slab alone, for up to three pairs of endings. The values are those of the pair with the highest work of separation less the cost of its two cuts, which is the potential's less what the bare slabs gain in DFT. Band edges are those of the unstrained bulk crystals in HSE06, plus any spin–orbit shift from r²SCAN in VASP, lined up by the atoms' potentials in each slab's middle, and followed to the interface along any field there.", "check_against_measurements": {"summary": "The valence offsets were compared with published measurements on 103 pairs, whatever face was measured, and the conduction offsets on 40, many of them derived from measured gaps. They were 0.91 and 0.93 eV off (root mean square). Half of the valence offsets were within 0.38 eV, but 19 missed by over 1 eV, and the worst by 3.9 eV. Sorted afterwards, those with a face that is said to be made neutral by a partly filled plane, or with a warning of a field, did no better than predicting no change, and those with a gap of over 6 eV were about 1.2 eV off. The work and the dipole are unchecked. About a fifth of the library was added after this comparison: most of its magnets, ordered alloys and semimetals, every crystal of over 24 atoms, and those with Pr, Nd or a noble gas.", "properties": {"valence offset": {"bar": "missed, with a mean error in a change of 0.92 eV, against a bar of 0.35 and 1.76 for predicting no change", "least_change_taken_as_resolved": "0.95 eV"}, "conduction offset": {"bar": "missed, with a mean error in a change of 0.70 eV, against a bar of 0.35 and 1.42 for predicting no change", "least_change_taken_as_resolved": "0.95 eV"}}}, "known_limit": "Our DFT code often warns that a k-mesh, which is shifted off Γ, lacks the crystal's symmetry. For 107 bulk crystals with that warning, the HSE06 gaps were within 0.1 eV of VASP's. Its effect on the slabs is untested.", "warnings": ["Nothing tests how far the two crystals would react in time, or whether this interface could be grown. Other faces, endings or oxygen contents can give very different values."], "caution": "Some of these results are doubtful; see the notes after them.", "substrate": {"formula": "InSb", "space_group": "F-43m", "lattice_lengths_A": [6.528, 6.528, 6.528], "face": "(110)", "cells_in_the_ending": 1, "outer_planes_before_relaxing": "InSb, InSb at 2.3 Å", "on_the_relaxed_bare_face": "each element's outermost atom lies at a depth of 0.0 Å for Sb and 0.8 Å for In", "hse06_gap_eV": 0.09, "r2scan_rvv10_gap_without_spin_orbit_coupling_eV": 0.09, "spin_orbit_coupling_included": true, "bare_ionisation_energy_eV": 4.59, "bare_electron_affinity_eV": 4.5}, "film": {"formula": "ZnSiAs2", "space_group": "I-42d", "lattice_lengths_A": [5.592, 5.592, 10.902], "face": "(110)", "cells_in_the_ending": 1, "outer_planes_before_relaxing": "ZnSiAs₂, ZnSiAs₂ at 2.0 Å", "on_the_relaxed_bare_face": "each element's outermost atom lies at a depth of 0.0 Å for As, 0.8 Å for Zn and 0.8 Å for Si", "note": "The lattice lengths are the unstrained crystal's, and the bare levels the strained film's.", "hse06_gap_eV": 1.69, "r2scan_rvv10_gap_without_spin_orbit_coupling_eV": 1.37, "spin_orbit_coupling_included": true, "bare_ionisation_energy_eV": 5.44, "bare_electron_affinity_eV": 3.75}, "fit": "2 cells of ZnSiAs₂(110) on 3 of InSb(110), with [1-10] along [1-1-2], in 90.4 Å² and 156 atoms; the film is strained by +3.7% and +1.1% in the plane and −1.3% along its normal", "values": {"valence_offset_eV": -0.42, "conduction_offset_eV": 1.18, "work_of_separation_J_per_m2": 0.71, "shortest_distance_across_A": 2.56, "interface_dipole_eV": 0.43, "alignment": "straddling (type I), with the lower conduction edge in InSb and the higher valence edge in InSb"}, "standard_errors": {}, "definitions": {"valence_offset_eV": "The film's valence edge less the substrate's.", "conduction_offset_eV": "The film's conduction edge less the substrate's.", "work_of_separation_J_per_m2": "The energy to part the interface into two relaxed slabs, with the film still strained.", "shortest_distance_across_A": "The shortest distance between an atom of the substrate and one of the film.", "interface_dipole_eV": "How far joining raises the film's levels against the substrate's, from where a common vacuum level puts them."}, "search": ["the learned potential PET-MAD, with D3's dispersion, relaxed 32 placings, and has a work of separation of 0.75 J/m² for this one", "InSb ends, before relaxing and in one cell of its face, in InSb, InSb at 2.3 Å", "ZnSiAs₂ ends, before relaxing and in one cell of its face, in ZnSiAs₂, ZnSiAs₂ at 2.0 Å"], "other_endings": [], "bonding": "shortest distance across 2.56 Å (Si–In, the film's atom first); contacts within 1.17 times their covalent radii and 0.7 Å of both atoms' shortest: Si–In 2.2 per nm² at 2.56–2.75 Å, Zn–Sb 2.2 per nm² at 2.60–2.92 Å, As–Sb 2.2 per nm² at 2.63–2.72 Å, As–In 2.2 per nm² at 2.70–2.85 Å", "structure": {"cell_A": [[4.616, 6.528, 0.0], [-9.231, 6.528, 0.0], [0.0, 0.0, 60.48]], "symbols": "In Sb In Sb In Sb In Sb In Sb In Sb In Sb In Sb In Sb In Sb In Sb In Sb In Sb In Sb In Sb In Sb In Sb In Sb In Sb In Sb In Sb In Sb In Sb In Sb In Sb In Sb In Sb In Sb In Sb In Sb As Zn Si As As Zn Si As As Zn Si As As Zn Si As As Zn Si As As Zn Si As As Zn Si As As Zn Si As As Zn Si As As Zn Si As As Zn Si As As Zn Si As As Zn Si As As Zn Si As As Zn Si As As Zn Si As As Zn Si As As Zn Si As As Zn Si As As Zn Si As As Zn Si As As Zn Si As As Zn Si As As Zn Si As", "substrate_atoms": 60, "positions_from_the_learned_potential_A": [[-2.31, 10.26, 8.57], [-4.62, 11.63, 7.75], [-4.61, 6.47, 10.26], [-2.3, 8.11, 10.35], [-2.31, 9.79, 12.62], [-4.62, 11.42, 12.62], [-4.62, 6.53, 14.93], [-2.31, 8.16, 14.93], [-2.31, 9.79, 17.24], [-4.62, 11.42, 17.24], [-4.62, 6.53, 19.55], [-2.31, 8.16, 19.55], [-2.31, 9.79, 21.86], [-4.62, 11.42, 21.86], [-4.62, 6.53, 24.16], [-2.31, 8.16, 24.16], [-2.33, 9.88, 26.4], [-4.71, 11.33, 26.33], [-4.67, 6.52, 28.58], [-2.26, 7.96, 28.42], [2.3, 3.73, 8.57], [0.0, 5.1, 7.75], [-4.61, 13.0, 10.26], [-6.92, 8.11, 10.35], [2.31, 3.26, 12.62], [-0.0, 4.9, 12.62], [0.0, 0.0, 14.93], [-6.92, 8.16, 14.93], [-6.92, 9.79, 17.24], [-0.0, 4.9, 17.24], [0.0, 0.0, 19.55], [-6.92, 8.16, 19.55], [2.31, 3.26, 21.86], [-0.0, 4.9, 21.86], [0.0, 0.0, 24.16], [-6.92, 8.16, 24.16], [2.22, 3.21, 26.45], [0.04, 4.94, 26.57], [-4.61, 12.99, 28.5], [-6.93, 8.1, 28.67], [-2.31, 3.73, 8.57], [-4.62, 5.1, 7.75], [0.01, 6.47, 10.26], [2.31, 8.11, 10.35], [-2.31, 3.26, 12.62], [-4.62, 4.9, 12.62], [0.0, 6.53, 14.93], [-2.31, 1.63, 14.93], [-2.31, 3.26, 17.24], [-4.62, 4.9, 17.24], [0.0, 6.53, 19.55], [2.31, 8.16, 19.55], [-2.31, 3.26, 21.86], [-4.62, 4.9, 21.86], [0.0, 6.53, 24.16], [-2.31, 1.63, 24.16], [-2.22, 3.23, 26.56], [-4.57, 4.8, 26.4], [0.0, 6.09, 29.2], [-2.43, 1.82, 29.1], [-1.41, 5.18, 52.73], [-6.25, 6.16, 51.97], [-3.88, 9.61, 51.92], [-5.95, 8.61, 52.46], [-2.41, 8.42, 50.54], [-2.39, 5.92, 50.55], [-7.08, 9.26, 50.48], [-4.73, 5.13, 50.39], [-5.93, 8.41, 48.55], [-3.6, 9.24, 48.51], [-5.9, 6.01, 48.5], [-1.24, 5.2, 48.48], [-4.71, 5.21, 46.61], [-7.05, 9.26, 46.56], [-2.44, 5.99, 46.57], [-2.45, 8.39, 46.52], [-1.3, 5.12, 44.66], [-5.9, 5.99, 44.61], [-3.59, 9.26, 44.62], [-5.86, 8.47, 44.57], [-2.4, 8.47, 42.71], [-2.44, 5.99, 42.66], [-7.05, 9.25, 42.66], [-4.76, 5.12, 42.62], [-5.92, 8.39, 40.76], [-3.59, 9.25, 40.71], [-5.9, 5.99, 40.72], [-1.24, 5.21, 40.67], [-4.71, 5.21, 38.81], [-7.05, 9.26, 38.76], [-2.44, 5.99, 38.76], [-2.45, 8.39, 38.72], [-1.3, 5.12, 36.86], [-5.9, 5.99, 36.81], [-3.59, 9.26, 36.81], [-5.86, 8.47, 36.76], [-2.47, 8.5, 34.86], [-2.53, 6.04, 34.96], [-7.0, 9.24, 34.84], [-4.82, 5.13, 34.76], [-5.96, 8.41, 32.82], [-3.64, 9.32, 32.79], [-5.84, 6.0, 32.76], [-1.22, 5.22, 33.11], [-4.34, 5.23, 30.92], [0.16, 9.26, 31.0], [-2.02, 6.07, 31.09], [-2.17, 8.46, 31.0], [-3.71, 11.71, 52.73], [0.68, 6.16, 51.97], [-1.57, 3.08, 51.92], [0.97, 8.61, 52.46], [-0.1, 1.89, 50.54], [-4.69, 12.45, 50.55], [-0.16, 9.26, 50.48], [2.2, 5.13, 50.39], [0.99, 8.41, 48.55], [-1.3, 2.71, 48.51], [1.03, 6.01, 48.5], [-3.55, 11.73, 48.48], [2.22, 5.21, 46.61], [-0.13, 9.26, 46.56], [-4.74, 12.52, 46.57], [-0.14, 1.86, 46.52], [-3.61, 11.65, 44.66], [1.02, 5.99, 44.61], [-1.28, 2.73, 44.62], [1.07, 8.47, 44.57], [-0.09, 1.94, 42.71], [-4.74, 12.52, 42.66], [-0.13, 9.25, 42.66], [2.16, 5.12, 42.62], [1.01, 8.39, 40.76], [-1.28, 2.73, 40.71], [1.02, 5.99, 40.72], [-3.55, 11.73, 40.67], [2.22, 5.21, 38.81], [-0.13, 9.26, 38.76], [-4.74, 12.52, 38.76], [-0.14, 1.86, 38.72], [-3.61, 11.65, 36.86], [1.02, 5.99, 36.81], [-1.28, 2.73, 36.81], [1.07, 8.47, 36.76], [-0.03, 1.91, 34.95], [-4.66, 12.5, 34.82], [-0.19, 9.26, 34.88], [2.26, 5.11, 34.88], [1.04, 8.37, 33.09], [-1.35, 2.8, 33.15], [1.01, 5.96, 33.06], [-3.55, 11.76, 32.73], [1.98, 5.13, 31.09], [1.81, 2.67, 30.98], [4.2, 6.06, 31.0], [-0.57, 1.88, 31.11]], "relaxed_positions_A": [[-2.31, 10.26, 8.57], [-4.62, 11.63, 7.75], [-4.61, 6.47, 10.26], [-2.3, 8.11, 10.35], [-2.31, 9.79, 12.62], [-4.62, 11.42, 12.62], [-4.62, 6.53, 14.93], [-2.31, 8.16, 14.93], [-2.31, 9.79, 17.24], [-4.62, 11.42, 17.24], [-4.62, 6.53, 19.55], [-2.31, 8.16, 19.55], [-2.31, 9.79, 21.86], [-4.62, 11.42, 21.86], [-4.62, 6.53, 24.16], [-2.31, 8.16, 24.16], [-2.33, 9.88, 26.39], [-4.7, 11.34, 26.32], [-4.66, 6.49, 28.57], [-2.24, 7.96, 28.4], [2.3, 3.73, 8.57], [0.0, 5.1, 7.75], [-4.61, 13.0, 10.26], [-6.92, 8.11, 10.35], [2.31, 3.26, 12.62], [0.0, 4.9, 12.62], [0.0, 0.0, 14.93], [-6.92, 8.16, 14.93], [-6.92, 9.79, 17.24], [0.0, 4.9, 17.24], [0.0, 0.0, 19.55], [-6.92, 8.16, 19.55], [2.31, 3.26, 21.86], [0.0, 4.9, 21.86], [0.0, 0.0, 24.16], [-6.92, 8.16, 24.16], [2.24, 3.21, 26.44], [0.05, 4.94, 26.57], [-4.56, 12.95, 28.54], [-6.9, 8.12, 28.68], [-2.31, 3.73, 8.57], [-4.62, 5.1, 7.75], [0.01, 6.47, 10.26], [2.31, 8.11, 10.35], [-2.31, 3.26, 12.62], [-4.62, 4.9, 12.62], [0.0, 6.53, 14.93], [-2.31, 1.63, 14.93], [-2.31, 3.26, 17.24], [-4.62, 4.9, 17.24], [0.0, 6.53, 19.55], [2.31, 8.16, 19.55], [-2.31, 3.26, 21.86], [-4.62, 4.9, 21.86], [0.0, 6.53, 24.16], [-2.31, 1.63, 24.16], [-2.2, 3.23, 26.57], [-4.57, 4.79, 26.37], [-0.03, 6.02, 29.25], [-2.43, 1.8, 29.09], [-1.42, 5.18, 52.75], [-6.26, 6.16, 51.99], [-3.89, 9.61, 51.94], [-5.96, 8.6, 52.48], [-2.42, 8.42, 50.56], [-2.4, 5.92, 50.58], [-7.09, 9.26, 50.5], [-4.74, 5.13, 50.42], [-5.95, 8.4, 48.57], [-3.62, 9.24, 48.53], [-5.91, 6.01, 48.53], [-1.25, 5.2, 48.5], [-4.72, 5.2, 46.64], [-7.06, 9.25, 46.59], [-2.45, 5.99, 46.59], [-2.46, 8.39, 46.54], [-1.31, 5.12, 44.68], [-5.91, 5.99, 44.64], [-3.6, 9.25, 44.64], [-5.87, 8.47, 44.59], [-2.41, 8.47, 42.73], [-2.45, 5.99, 42.69], [-7.06, 9.25, 42.69], [-4.77, 5.12, 42.64], [-5.93, 8.39, 40.78], [-3.6, 9.25, 40.74], [-5.91, 5.99, 40.74], [-1.25, 5.2, 40.69], [-4.72, 5.2, 38.83], [-7.06, 9.25, 38.79], [-2.45, 5.99, 38.79], [-2.46, 8.39, 38.74], [-1.31, 5.12, 36.88], [-5.91, 5.99, 36.83], [-3.6, 9.25, 36.84], [-5.87, 8.47, 36.79], [-2.48, 8.52, 34.88], [-2.56, 6.06, 34.99], [-7.01, 9.24, 34.86], [-4.84, 5.13, 34.78], [-5.97, 8.4, 32.84], [-3.65, 9.31, 32.79], [-5.86, 5.99, 32.77], [-1.23, 5.23, 33.16], [-4.33, 5.24, 30.94], [0.18, 9.27, 31.0], [-2.02, 6.07, 31.13], [-2.15, 8.46, 30.99], [-3.72, 11.7, 52.75], [0.67, 6.16, 51.99], [-1.59, 3.08, 51.94], [0.96, 8.6, 52.48], [-0.11, 1.89, 50.56], [-4.7, 12.45, 50.58], [-0.17, 9.26, 50.5], [2.18, 5.13, 50.42], [0.98, 8.4, 48.57], [-1.31, 2.71, 48.53], [1.02, 6.01, 48.53], [-3.56, 11.73, 48.5], [2.21, 5.2, 46.64], [-0.14, 9.25, 46.59], [-4.76, 12.52, 46.59], [-0.15, 1.86, 46.54], [-3.62, 11.65, 44.68], [1.01, 5.99, 44.64], [-1.29, 2.73, 44.64], [1.05, 8.47, 44.59], [-0.1, 1.94, 42.73], [-4.76, 12.52, 42.69], [-0.14, 9.25, 42.69], [2.15, 5.12, 42.64], [1.0, 8.39, 40.78], [-1.29, 2.72, 40.74], [1.01, 5.99, 40.74], [-3.56, 11.73, 40.69], [2.21, 5.2, 38.83], [-0.14, 9.25, 38.79], [-4.76, 12.52, 38.79], [-0.15, 1.86, 38.74], [-3.62, 11.65, 36.88], [1.01, 5.99, 36.83], [-1.29, 2.73, 36.84], [1.05, 8.47, 36.79], [-0.04, 1.91, 34.97], [-4.67, 12.5, 34.84], [-0.2, 9.26, 34.9], [2.25, 5.1, 34.89], [1.03, 8.36, 33.11], [-1.38, 2.81, 33.17], [1.0, 5.95, 33.09], [-3.56, 11.76, 32.74], [1.95, 5.13, 31.1], [1.81, 2.67, 30.99], [4.18, 6.08, 31.03], [-0.59, 1.93, 31.1]], "largest_force_eV_per_A": 0.034}, "notes_on_the_results": {"warnings": ["r²SCAN inverts InSb's bands, at least with spin–orbit coupling, so its shifts are those of its p and s levels at Γ, which were told apart once beforehand. Its edges are less sure for that."]}, "run_times": ["structure search with the learned potential PET-MAD and D3 (156 atoms): 380 s on 16 vCPUs (AMD EPYC).", "r²SCAN+rVV10 potentials and edges of a bulk crystal in our DFT code, 2 runs (2 to 8 atoms): 5 to 8 s each on 16 vCPUs (AMD EPYC).", "HSE06 band edges of a bulk crystal in our DFT code, 2 runs (2 to 8 atoms): 6 to 18 s each on 16 vCPUs (AMD EPYC, Intel Xeon).", "r²SCAN+rVV10 relaxation of a slab in our DFT code, 3 runs (60 to 156 atoms): 74 to 581 s each on 16 vCPUs (Intel Xeon).", "r²SCAN+rVV10 single point of a slab in our DFT code, 3 runs (60 to 156 atoms): 75 to 394 s each on 16 vCPUs (Intel Xeon)."]}